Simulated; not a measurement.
{"formula": "Ni4InSi", "space_group": "Pmc2_1", "property": "orbital make-up of the electronic states", "method": {"name": "r²SCAN, with Löwdin's projections of the states", "program": "our DFT code", "known_error": "In our tests on 61 crystals, our DFT code and VASP agreed within 0.05 eV on a centre and 1 point on a share nine times in ten, but another choice of orbitals often changes a share by 10 to 60% of itself, and typically moves a centre by 0.1 eV, or by 0.3 for an early metal's d and 0.7 for a metal's p."}, "notes": ["Our DFT code projects the states on free atoms' orbitals, made orthogonal by Löwdin's method, and our own script averages over energy, so counts and shares are approximate.", "A shell's centre is the mean energy of the middle 80% of its filled states, over all its element's atoms, and its marks are the means around their 10% and 90% points. Its count includes its share of the bonds, so a formally empty shell has one too.", "Energies are from the Fermi level, and states are counted down to −12 eV, or −17 for In 5s, In 5p and Si 3p. A shell may have gaps between its marks, so its centre is a mean and needn't be a level. Weight in a distant band can pull a mark far out, and the centre too.", "Densities of states are of both spins, and are converged to about 5%, except beside narrow peaks and in dips. Those at the Fermi level are averaged over about 0.1 eV, so beside a steep edge they take in its tail.", "The rest of the states lies in shells that aren't named, such as most elements' outer s, or in no orbital, as between the atoms. Most metals' empty p shells aren't projected on, so their neighbours' counts and shares take in part of that weight.", "These states are calculated without spin–orbit coupling, which would split In 5p."], "structure": {"cell": {"a": 3.826, "b": 7.533, "c": 5.075}, "sites": [["Ni", "2a", 0, 0.0333, 0], ["Ni", "2a", 0, 0.2812, 0.3659], ["Ni", "2b", 0.5, 0.1588, 0.6833], ["Ni", "2b", 0.5, 0.4499, 0.1526], ["In", "2a", 0, 0.3626, 0.849], ["Si", "2b", 0.5, 0.1401, 0.2308]], "relaxed_in": "r²SCAN", "starting_structure": "a guess, made by putting other elements into a structure that a learned potential had relaxed, and scaling its cell"}, "values": {"filled_shells": {"Ni 3d": {"electrons_per_atom": 8.9, "centre_eV": -1.92, "lower_mark_eV": -3.7, "upper_mark_eV": -0.7}, "In 5s": {"electrons_per_atom": 1.2, "centre_eV": -6.72, "lower_mark_eV": -9.2, "upper_mark_eV": -3.1}, "In 5p": {"electrons_per_atom": 2.5, "centre_eV": -3.91, "lower_mark_eV": -8.1, "upper_mark_eV": -1.1}, "Si 3p": {"electrons_per_atom": 3.0, "centre_eV": -4.72, "lower_mark_eV": -7.4, "upper_mark_eV": -2.0}}, "states_at_the_fermi_level_per_eV_per_atom": 0.32, "mean_states_per_eV_per_atom_in_ranges_from_the_fermi_level": {"−1.5 to 0 eV": 1.65, "−0.3 to 0 eV": 0.57, "0 to 0.3 eV": 0.27, "0 to 1.5 eV": 0.35}, "shares_at_the_fermi_level_percent": {"Ni 3d": 72, "In 5p": 10, "Si 3p": 9, "In 5s": 1, "the rest": 8}, "states_at_the_fermi_level_per_eV_per_atom_of_its_element": {"Ni 3d": 0.35, "In 5s": 0.019, "In 5p": 0.2, "Si 3p": 0.17}}, "ground_state": {"method": "r²SCAN", "program": "our DFT code", "energy_above_hull_meV_per_atom": 108, "magnetic_order": "none"}, "notes_on_the_results": {"notes": ["Within 1.5 eV of the Fermi level the density of states, per eV and atom and averaged over about 0.1 eV, is highest (2.78) at −1.45 eV. It stays above half of that from −2.98 to −0.78 eV, which reaches beyond those 1.5 eV. Within 1.5 eV of the Fermi level it is lowest (0.26) at +0.15 eV."]}, "run_times": {"this_property": ["Our DFT code, r²SCAN single point with density of states (12 atoms, 315 k-points, 1,989-point k-mesh for the density of states): 57 s on 16 vCPUs (AMD EPYC)."]}}